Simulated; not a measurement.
{"material": "Pm-3m NiAl(110) on Fm-3m MnO(100)", "family": "metals on semiconductors and insulators", "design": {"substrate": "MnO", "film": "NiAl", "fit": 1}, "method": "One abrupt interface between two stoichiometric slabs in vacuum, at 0 K, with the film strained to the substrate. Indices are on the axes of each space group's standard setting. Each crystal was relaxed beforehand in r²SCAN+rVV10 in VASP. The learned potential PET-MAD ranked its faces and endings, and with D3 chose the arrangement, and but for magnetic metals and some other magnets set the film's thinning and inner displacements and each slab's far face, which DFT holds as they are. r²SCAN+rVV10 in our DFT code (PAW, 480 eV, dipole correction) relaxed up to 6 Å on each side of the interface, and the same atoms of each slab alone, for up to three pairs of endings. The values are those of the pair with the highest work of separation less the cost of its two cuts, which is the potential's less what the bare slabs gain in DFT. Band edges are those of the unstrained bulk crystals in HSE06, plus any spin–orbit shift from r²SCAN in VASP, lined up by the atoms' potentials in each slab's middle, and followed to the interface along any field there.", "check_against_measurements": {"summary": "The barriers were compared with published measurements on 249 pairs, whatever face was measured and with a pair's two barriers related by its measured gap, and were 0.45 eV off for electrons and 0.53 for holes (root mean square), with the largest misses on wide gaps. Their differences between two substrates under one metal beat predicting none, though for electrons only narrowly without the gaps of over 5 eV, but those between two metals on one substrate didn't: they were 0.44 eV off against 0.38, though 70% of those measured at 0.2 eV or more had the right sign. The works were compared with those of 62 pairs, mostly from liquid drops on ceramics or glass and then raised by 28% (the median by which the solid metals' calculated surface energies exceed their liquids' measured surface tensions), and were 0.76 J/m² too high on average, most of all on nitrides, SiC and diamond, and their differences were worse than predicting none (1.04 against 0.54 J/m²). The dipole is unchecked. Where two metals' barriers were calculated to differ by 0.65 eV or more, the measured difference was typically a third of that, so a ranking of metals is the calculation's, and may not hold in real contacts. The 25 electron barriers that were calculated at 0.6 eV or less, with 1.5 eV or more for holes, were 0.5 eV too low on average. About a fifth of the library was added after this comparison: most of its magnets, ordered alloys and semimetals, every crystal of over 24 atoms, and those with Pr, Nd or a noble gas. Eleven electron barriers with those metals, seven of them Cr's, were then 0.77 eV off, or 0.43 without Cr on BN, which was 2.2 eV too low. Three more were stopped unfinished.", "properties": {"electron barrier": {"bar": "missed, with an error in a change of substrate of 0.63 eV, against a bar of 0.40 and 1.31 for predicting no change", "least_change_taken_as_resolved": "0.65 eV"}, "hole barrier": {"bar": "missed, with an error in a change of substrate of 0.80 eV, against a bar of 0.40 and 1.71 for predicting no change", "least_change_taken_as_resolved": "0.8 eV"}}, "failed": {"a barrier's change between two metals on one substrate": "an error of 0.44 eV, against a bar of 0.40 and 0.38 for predicting no change", "work of separation": "an error in a change of 1.04 J/m², against a bar of 0.45 and 0.54 for predicting no change"}}, "known_limit": "Against measurements of liquid metals on crystals with a gap, this method's works of separation did worse than predicting no change. They are those of ideal, clean faces, and can be many times the measured ones, above all on diamond, SiC and nitrides. Our DFT code often warns that a k-mesh, which is shifted off Γ, lacks the crystal's symmetry. For 107 bulk crystals with that warning, the HSE06 gaps were within 0.1 eV of VASP's. Its effect on the slabs is untested.", "warnings": ["HSE06 can miss a magnet's gap by over 1 eV. It makes those of iron(III)'s and chromium(III)'s oxides too wide, and those of manganese(II)'s compounds too narrow.", "Nothing tests whether the two crystals would react, or whether this interface could be grown. Other faces, endings or oxygen contents can give very different values."], "substrate": {"formula": "MnO", "space_group": "Fm-3m", "lattice_lengths_A": [4.399, 4.399, 4.399], "face": "(100)", "cells_in_the_ending": 1, "outer_planes_before_relaxing": "Mn₂O₂, Mn₂O₂ at 2.2 Å", "hse06_gap_eV": 3.01, "r2scan_rvv10_gap_without_spin_orbit_coupling_eV": 1.68, "spin_orbit_coupling_included": false, "bare_ionisation_energy_eV": 5.03, "bare_electron_affinity_eV": 2.02}, "film": {"formula": "NiAl", "space_group": "Pm-3m", "lattice_lengths_A": [2.857, 2.857, 2.857], "face": "(110)", "cells_in_the_ending": 1, "outer_planes_before_relaxing": "NiAl, NiAl at 2.0 Å", "note": "The lattice lengths are the unstrained crystal's, and the bare levels the strained film's.", "bare_work_function_eV": 4.87}, "fit": "5 cells of NiAl(110) on 3 of MnO(100), with [1-1-2] along [01-3], in 58.0 Å² and 168 atoms; the film is strained by +2.8% and −2.2% in the plane and +0.6% along its normal", "values": {"electron_barrier_eV": 1.37, "hole_barrier_eV": 1.64, "work_of_separation_J_per_m2": 1.26, "shortest_distance_across_A": 1.88, "interface_dipole_eV": 1.47}, "standard_errors": {}, "definitions": {"electron_barrier_eV": "The substrate's conduction edge less the Fermi level.", "hole_barrier_eV": "The Fermi level less the substrate's valence edge.", "work_of_separation_J_per_m2": "The energy to part the interface into two relaxed slabs, with the film still strained.", "shortest_distance_across_A": "The shortest distance between an atom of the substrate and one of the film.", "interface_dipole_eV": "How far joining raises the film's levels against the substrate's, from where a common vacuum level puts them."}, "search": ["the learned potential PET-MAD, with D3's dispersion, relaxed 32 placings, and has a work of separation of 0.81 J/m² for this one", "MnO ends, before relaxing and in one cell of its face, in Mn₂O₂, Mn₂O₂ at 2.2 Å", "NiAl ends, before relaxing and in one cell of its face, in NiAl, NiAl at 2.0 Å", "the potential has no spin, and was given Mg in place of Mn", "in the search, magnetic MnO kept its bulk's structure throughout"], "other_endings": [], "bonding": "shortest distance across 1.88 Å (Al–O, the film's atom first); contacts within 1.17 times their covalent radii and 0.7 Å of both atoms' shortest: Al–O 1.7 per nm² at 1.88 Å, Ni–Mn 6.9 per nm² at 2.65–3.05 Å, Al–Mn 6.9 per nm² at 2.84–2.87 Å", "magnetism": ["bulk MnO is antiferromagnetic, with 4.4 µB on Mn, which came lowest from 3 collinear starts in VASP's r²SCAN before it was relaxed, by 50 meV for each magnetic atom; longer and non-collinear orders weren't tried, and the real crystal's may differ", "in our DFT code's spheres, which differ from VASP's, its magnetic atoms nearest the interface have 4.0 µB on Mn, against 4.1 µB on Mn at the bare face; inside the slab they have 4.2 µB on Mn", "MnO's cells are counted as magnetic ones, and its slab's moments needn't cancel", "with spins started as in the bulk, the joined cell has −0.3 µB, and its parts 0.0"], "moments_of_the_structures_atoms_bohr_magnetons": [4.16, 0.04, -4.16, -0.04, 4.16, -0.01, -4.16, 0.01, 4.16, 0.0, -4.16, -0.0, 4.16, -0.0, -4.16, 0.0, 4.16, 0.0, -4.16, -0.0, 4.16, -0.0, -4.16, 0.0, 4.14, -0.01, -4.15, 0.01, 3.99, -0.01, -3.93, -0.0, 4.03, 0.01, -4.04, 0.01, 4.16, 0.04, -4.16, -0.04, 4.16, -0.01, -4.16, 0.01, 4.16, 0.0, -4.16, -0.0, 4.16, -0.0, -4.16, 0.0, 4.16, 0.0, -4.16, -0.0, 4.16, -0.0, -4.16, 0.0, 4.15, -0.01, -4.15, 0.01, 3.94, 0.0, -3.95, -0.01, 4.03, -0.01, -4.0, -0.01, 4.16, 0.04, -4.16, -0.04, 4.16, -0.01, -4.16, 0.01, 4.16, 0.0, -4.16, -0.0, 4.16, -0.0, -4.16, 0.0, 4.16, -0.0, -4.16, -0.0, 4.15, -0.0, -4.16, 0.0, 4.14, -0.01, -4.13, -0.0, 3.94, -0.0, -4.12, 0.02, 4.03, -0.02, -4.02, -0.0, -0.01, 0.0, -0.0, -0.0, 0.0, -0.0, 0.01, -0.0, 0.02, -0.0, -0.03, 0.02, -0.01, -0.0, -0.01, 0.0, -0.01, 0.0, -0.01, -0.0, -0.02, 0.0, 0.01, -0.02, -0.01, -0.0, 0.0, -0.0, -0.01, -0.0, 0.02, 0.0, -0.02, 0.0, -0.13, 0.01, -0.01, -0.0, -0.01, -0.0, 0.01, 0.0, -0.01, 0.0, 0.06, -0.0, 0.1, -0.0, -0.0, -0.0, -0.0, 0.0, -0.01, -0.0, 0.0, -0.0, -0.03, 0.0, -0.1, -0.02], "structure": {"cell_A": [[3.141, 6.158, 0.0], [-6.282, 6.158, 0.0], [0.0, 0.0, 44.8]], "symbols": "Mn O Mn O Mn O Mn O Mn O Mn O Mn O Mn O Mn O Mn O Mn O Mn O Mn O Mn O Mn O Mn O Mn O Mn O Mn O Mn O Mn O Mn O Mn O Mn O Mn O Mn O Mn O Mn O Mn O Mn O Mn O Mn O Mn O Mn O Mn O Mn O Mn O Mn O Mn O Mn O Mn O Mn O Mn O Mn O Mn O Mn O Mn O Mn O Mn O Mn O Mn O Mn O Mn O Mn O Ni Al Ni Al Ni Al Ni Al Ni Al Ni Al Ni Al Ni Al Ni Al Ni Al Ni Al Ni Al Ni Al Ni Al Ni Al Ni Al Ni Al Ni Al Ni Al Ni Al Ni Al Ni Al Ni Al Ni Al Ni Al Ni Al Ni Al Ni Al Ni Al Ni Al", "substrate_atoms": 108, "positions_from_the_learned_potential_A": [[-3.14, 11.81, 7.17], [-1.57, 7.2, 7.17], [-3.14, 8.73, 7.17], [-1.57, 10.27, 7.17], [-1.57, 7.26, 9.37], [-3.14, 8.8, 9.37], [-1.57, 10.34, 9.37], [-3.14, 11.88, 9.37], [-3.14, 8.86, 11.57], [-1.57, 10.4, 11.57], [-3.14, 11.94, 11.57], [-1.57, 7.32, 11.57], [-1.57, 10.46, 13.77], [-3.14, 12.0, 13.77], [-1.57, 7.38, 13.77], [-3.14, 8.92, 13.77], [-3.14, 12.06, 15.96], [-1.57, 7.45, 15.96], [-3.14, 8.99, 15.96], [-1.57, 10.53, 15.96], [-1.57, 7.51, 18.16], [-3.14, 9.05, 18.16], [-1.57, 10.59, 18.16], [-3.14, 12.13, 18.16], [-3.14, 9.11, 20.36], [-1.57, 10.65, 20.36], [-3.14, 12.19, 20.36], [-1.57, 7.57, 20.36], [-1.57, 10.71, 22.56], [-3.14, 12.25, 22.56], [-1.57, 7.63, 22.56], [-3.14, 9.17, 22.56], [-3.14, 6.16, 24.76], [-1.57, 7.7, 24.76], [-3.14, 9.24, 24.76], [-4.71, 4.62, 24.76], [0.0, 5.66, 7.17], [-4.71, 7.2, 7.17], [0.0, 2.58, 7.17], [1.57, 4.12, 7.17], [-4.71, 7.26, 9.37], [0.0, 2.64, 9.37], [1.57, 4.18, 9.37], [0.0, 5.72, 9.37], [0.0, 2.7, 11.57], [1.57, 4.24, 11.57], [0.0, 5.78, 11.57], [-4.71, 7.32, 11.57], [1.57, 4.3, 13.77], [0.0, 5.84, 13.77], [-4.71, 7.38, 13.77], [0.0, 2.76, 13.77], [0.0, 5.91, 15.96], [-4.71, 7.45, 15.96], [0.0, 2.83, 15.96], [1.57, 4.37, 15.96], [-4.71, 7.51, 18.16], [0.0, 2.89, 18.16], [1.57, 4.43, 18.16], [0.0, 5.97, 18.16], [0.0, 2.95, 20.36], [1.57, 4.49, 20.36], [0.0, 6.03, 20.36], [-4.71, 7.57, 20.36], [1.57, 4.56, 22.56], [0.0, 6.1, 22.56], [-4.71, 7.63, 22.56], [0.0, 3.02, 22.56], [0.0, 0.0, 24.76], [-4.71, 7.7, 24.76], [0.0, 3.08, 24.76], [1.57, 4.62, 24.76], [-3.14, 5.66, 7.17], [1.57, 7.2, 7.17], [0.0, 8.73, 7.17], [-1.57, 4.12, 7.17], [1.57, 7.26, 9.37], [0.0, 8.8, 9.37], [-1.57, 4.18, 9.37], [-3.14, 5.72, 9.37], [0.0, 8.86, 11.57], [-1.57, 4.24, 11.57], [-3.14, 5.78, 11.57], [1.57, 7.32, 11.57], [-1.57, 4.3, 13.77], [-3.14, 5.84, 13.77], [1.57, 7.38, 13.77], [0.0, 8.92, 13.77], [-3.14, 5.91, 15.96], [1.57, 7.45, 15.96], [0.0, 8.99, 15.96], [-1.57, 4.37, 15.96], [1.57, 7.51, 18.16], [0.0, 9.05, 18.16], [-1.57, 4.43, 18.16], [-3.14, 5.97, 18.16], [0.0, 9.11, 20.36], [-1.57, 4.49, 20.36], [-3.14, 6.03, 20.36], [1.57, 7.57, 20.36], [-1.57, 4.56, 22.56], [-3.14, 6.1, 22.56], [1.57, 7.63, 22.56], [0.0, 9.17, 22.56], [0.0, 6.16, 24.76], [-1.57, 1.54, 24.76], [-3.14, 3.08, 24.76], [-1.57, 4.62, 24.76], [-4.07, 9.51, 37.51], [-4.38, 7.04, 37.63], [-3.13, 7.66, 35.51], [0.96, 2.73, 35.57], [-4.07, 9.51, 33.53], [-4.38, 7.04, 33.52], [-3.12, 7.66, 31.5], [0.94, 2.73, 31.5], [-4.1, 9.51, 29.52], [-4.39, 7.05, 29.48], [-3.13, 7.67, 27.52], [0.96, 2.71, 27.5], [0.33, 7.04, 37.51], [0.02, 4.58, 37.63], [1.27, 5.19, 35.51], [-0.93, 6.43, 35.57], [0.33, 7.04, 33.53], [0.01, 4.58, 33.52], [1.26, 5.2, 31.47], [-0.91, 6.44, 31.5], [0.36, 7.07, 29.48], [0.01, 4.59, 29.39], [1.28, 5.21, 27.35], [-0.94, 6.46, 27.5], [-1.56, 10.74, 37.51], [-1.87, 8.28, 37.63], [-0.61, 8.89, 35.51], [-2.81, 10.12, 35.57], [-1.56, 10.74, 33.53], [-1.87, 8.27, 33.52], [-0.61, 8.91, 31.5], [-2.82, 10.12, 31.52], [-1.56, 10.74, 29.55], [-1.87, 8.28, 29.48], [-0.57, 8.89, 27.55], [-2.78, 10.14, 27.53], [-0.3, 2.12, 37.51], [2.53, 5.81, 37.63], [-5.64, 6.43, 35.51], [1.58, 7.66, 35.57], [-0.3, 2.12, 33.53], [2.53, 5.81, 33.52], [-5.65, 6.41, 31.5], [1.58, 7.66, 31.51], [-0.33, 2.1, 29.48], [2.49, 5.81, 29.44], [-5.7, 6.44, 27.55], [1.58, 7.68, 26.91], [-2.18, 5.81, 37.51], [-2.5, 3.35, 37.63], [-1.24, 3.96, 35.51], [-3.44, 5.19, 35.57], [-2.19, 5.81, 33.53], [-2.5, 3.35, 33.52], [-1.23, 3.97, 31.47], [-3.44, 5.2, 31.52], [-2.17, 5.82, 29.52], [-2.47, 3.36, 29.44], [-1.26, 3.97, 27.36], [-3.48, 5.2, 27.52]], "relaxed_positions_A": [[-3.14, 11.81, 7.17], [-1.57, 7.2, 7.17], [-3.14, 8.73, 7.17], [-1.57, 10.27, 7.17], [-1.57, 7.26, 9.37], [-3.14, 8.8, 9.37], [-1.57, 10.34, 9.37], [-3.14, 11.88, 9.37], [-3.14, 8.86, 11.57], [-1.57, 10.4, 11.57], [-3.14, 11.94, 11.57], [-1.57, 7.32, 11.57], [-1.57, 10.46, 13.77], [-3.14, 12.0, 13.77], [-1.57, 7.38, 13.77], [-3.14, 8.92, 13.77], [-3.14, 12.06, 15.96], [-1.57, 7.45, 15.96], [-3.14, 8.99, 15.96], [-1.57, 10.53, 15.96], [-1.57, 7.51, 18.16], [-3.14, 9.05, 18.16], [-1.57, 10.59, 18.16], [-3.14, 12.13, 18.16], [-3.14, 9.11, 20.37], [-1.57, 10.65, 20.37], [-3.15, 12.19, 20.38], [-1.57, 7.57, 20.37], [-1.57, 10.72, 22.55], [-3.17, 12.28, 22.57], [-1.55, 7.66, 22.54], [-3.14, 9.17, 22.54], [-3.13, 6.24, 24.78], [-1.52, 7.65, 24.58], [-3.16, 9.18, 24.77], [-4.74, 4.58, 24.61], [0.0, 5.66, 7.17], [-4.71, 7.2, 7.17], [0.0, 2.58, 7.17], [1.57, 4.12, 7.17], [-4.71, 7.26, 9.37], [0.0, 2.64, 9.37], [1.57, 4.18, 9.37], [0.0, 5.72, 9.37], [0.0, 2.7, 11.57], [1.57, 4.24, 11.57], [0.0, 5.78, 11.57], [-4.71, 7.32, 11.57], [1.57, 4.3, 13.77], [0.0, 5.84, 13.77], [-4.71, 7.38, 13.77], [0.0, 2.76, 13.77], [0.0, 5.91, 15.96], [-4.71, 7.45, 15.96], [0.0, 2.83, 15.96], [1.57, 4.37, 15.96], [-4.71, 7.51, 18.16], [0.0, 2.89, 18.16], [1.57, 4.43, 18.16], [0.0, 5.97, 18.16], [-0.01, 2.95, 20.37], [1.57, 4.49, 20.38], [0.01, 6.04, 20.37], [-4.72, 7.57, 20.37], [1.59, 4.57, 22.54], [0.04, 6.11, 22.57], [-4.73, 7.63, 22.54], [-0.04, 3.0, 22.56], [0.07, -0.07, 24.92], [-4.72, 7.7, 24.59], [0.01, 3.17, 24.77], [1.56, 4.61, 24.59], [-3.14, 5.66, 7.17], [1.57, 7.2, 7.17], [0.0, 8.73, 7.17], [-1.57, 4.12, 7.17], [1.57, 7.26, 9.37], [0.0, 8.8, 9.37], [-1.57, 4.18, 9.37], [-3.14, 5.72, 9.37], [0.0, 8.86, 11.57], [-1.57, 4.24, 11.57], [-3.14, 5.78, 11.57], [1.57, 7.32, 11.57], [-1.57, 4.3, 13.77], [-3.14, 5.84, 13.77], [1.57, 7.38, 13.77], [0.0, 8.92, 13.77], [-3.14, 5.91, 15.96], [1.57, 7.45, 15.96], [0.0, 8.99, 15.96], [-1.57, 4.37, 15.96], [1.57, 7.51, 18.16], [0.0, 9.05, 18.16], [-1.57, 4.43, 18.16], [-3.14, 5.97, 18.16], [0.0, 9.11, 20.37], [-1.57, 4.5, 20.37], [-3.14, 6.03, 20.37], [1.57, 7.57, 20.35], [-1.6, 4.56, 22.54], [-3.14, 6.09, 22.54], [1.57, 7.64, 22.6], [0.02, 9.14, 22.55], [-0.03, 6.08, 24.75], [-1.55, 1.52, 25.01], [-3.21, 3.16, 24.96], [-1.59, 4.6, 24.59], [-4.07, 9.51, 37.49], [-4.38, 7.05, 37.61], [-3.13, 7.67, 35.49], [0.96, 2.74, 35.54], [-4.07, 9.51, 33.51], [-4.39, 7.05, 33.5], [-3.13, 7.66, 31.48], [0.94, 2.73, 31.47], [-4.1, 9.5, 29.46], [-4.39, 7.05, 29.45], [-3.13, 7.67, 27.48], [0.97, 2.72, 27.42], [0.33, 7.05, 37.49], [0.01, 4.59, 37.61], [1.27, 5.2, 35.49], [-0.93, 6.43, 35.54], [0.33, 7.05, 33.51], [0.01, 4.59, 33.5], [1.26, 5.2, 31.47], [-0.91, 6.45, 31.47], [0.37, 7.09, 29.4], [0.01, 4.59, 29.42], [1.25, 5.22, 27.43], [-0.95, 6.47, 27.42], [-1.56, 10.75, 37.49], [-1.87, 8.28, 37.61], [-0.62, 8.9, 35.49], [-2.81, 10.13, 35.54], [-1.56, 10.75, 33.51], [-1.87, 8.28, 33.5], [-0.61, 8.91, 31.47], [-2.82, 10.12, 31.49], [-1.56, 10.75, 29.49], [-1.87, 8.29, 29.45], [-0.55, 8.92, 27.54], [-2.79, 10.13, 27.44], [-0.3, 2.12, 37.49], [2.53, 5.82, 37.61], [-5.64, 6.43, 35.49], [1.58, 7.67, 35.54], [-0.3, 2.12, 33.51], [2.53, 5.82, 33.5], [-5.64, 6.42, 31.47], [1.58, 7.67, 31.47], [-0.34, 2.09, 29.4], [2.5, 5.8, 29.45], [-5.71, 6.42, 27.53], [1.58, 7.68, 26.9], [-2.19, 5.82, 37.49], [-2.5, 3.36, 37.61], [-1.24, 3.97, 35.49], [-3.44, 5.2, 35.54], [-2.19, 5.82, 33.51], [-2.5, 3.36, 33.5], [-1.23, 3.98, 31.47], [-3.43, 5.21, 31.49], [-2.16, 5.83, 29.46], [-2.48, 3.38, 29.45], [-1.23, 3.97, 27.43], [-3.47, 5.21, 27.44]], "largest_force_eV_per_A": 0.073}, "run_times": ["structure search with the learned potential PET-MAD and D3 (168 atoms): 145 s on 16 vCPUs (AMD EPYC).", "r²SCAN+rVV10 potentials and edges of a bulk crystal in our DFT code (4 atoms): 5 s on 16 vCPUs (AMD EPYC).", "HSE06 band edges of a bulk crystal in our DFT code (4 atoms): 9 s on 16 vCPUs (AMD EPYC).", "r²SCAN+rVV10 relaxation of a slab in our DFT code, 3 runs (60 to 168 atoms): 98 to 2,463 s each on 16 vCPUs (AMD EPYC, Intel Xeon).", "r²SCAN+rVV10 single point of a slab in our DFT code, 2 runs (108 to 168 atoms): 101 to 561 s each on 60 vCPUs (AMD EPYC).", "r²SCAN+rVV10 single point of a slab in our DFT code (60 atoms): 45 s on 16 vCPUs (AMD EPYC)."]}